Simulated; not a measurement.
{"series": "Pairs of Li on a site of Be with a defect on a site of Be in wurtzite BeO, at the charge -1", "what_changes": "the partner", "about": "These values are gathered from the members' own records, and the series may have further members that aren't given here. A pair of members is compared in the methods that have both. The methods disagree on it if two put it in opposite orders, each by more than any stated margin, and it's otherwise too close to tell if one is within that margin. Signs are counted likewise. A percentage is null where the mean size is within the margin. Agreement between methods doesn't show that they're right.", "quantities": [{"quantity": "the relaxation volume with the Fermi level tied to the valence band's edge, in Å³", "methods_and_checks": ["Plane-wave PAW DFT, from supercells' stresses, with each method on its own lattice. Against measurements, and as a share of their mean size, HSE06 missed the volumes of 12 dopants in Si, Ge, GaAs and diamond by 20% on average, the pressure shifts of 16 levels in Si, Ge, GaAs and InP by 19%, and the traceless dipoles of 6 defects in Si and diamond by 26%, with every clear sign right. Most of those levels' shifts are largely the band's own. No other host was checked, and so no oxide or nitride."], "members": [{"member": "Li on a site of Be", "HSE06": 10.1, "DD-r²SCAN": 9.8, "r²SCAN": 9.6, "HSEsol": 9.6}, {"member": "a vacancy of Be", "HSE06": 8.0, "DD-r²SCAN": 7.9, "r²SCAN": 7.2}], "agreement": {"margin": 0.7, "all methods": {"on_each_member's_sign": {"agree": 2, "disagree": 0}, "on_each_pair's_order": {"agree": 1, "disagree": 0}}, "DD-r²SCAN against HSE06": {"on_each_member's_sign": {"agree": 2, "disagree": 0}, "on_each_pair's_order": {"agree": 1, "disagree": 0}, "mean_difference": -0.2, "mean_absolute_difference_as_percent_of_the_mean_size": 2.2, "mean_absolute_difference_in_changes_between_members_as_percent_of_their_mean_size": 9.5}, "r²SCAN against HSE06": {"on_each_member's_sign": {"agree": 2, "disagree": 0}, "on_each_pair's_order": {"agree": 1, "disagree": 0}, "mean_difference": -0.65, "mean_absolute_difference_as_percent_of_the_mean_size": 7.2, "mean_absolute_difference_in_changes_between_members_as_percent_of_their_mean_size": 14.3}}}]}